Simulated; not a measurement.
{"formula": "LaAl2B28", "space_group": "P1", "property": "effective masses", "method": {"name": "r²SCAN without spin–orbit coupling or phonons, as the bare bands' conductivity masses, averaged over each edge's carriers at 300 K", "program": "The DFT code and BoltzTraP2 26.3.1"}, "notes": ["A carrier's mass is the harmonic mean over directions.", "The distance to the next band is the least at one k-point, among the states within 0.1 eV of the edge.", "The calculated cell is nearly 2 copies of a smaller one. That folds the bands, so the next band can be the same one, brought from another wavevector."], "caution": "Some of these results are doubtful; see the notes after them.", "values": {"electron_mass_mₑ": 0.73, "electron_masses_by_direction_mₑ": {"at 20° from the normal to the ac plane": 0.4, "at 11° from a": 0.73, "at 3° from the normal to the ab plane": 3.8}, "electron_density_of_states_mass_mₑ": 1.4, "effective_density_of_conduction_states_at_300_K_per_cm3": 4.1e+19, "distance_to_the_next_conduction_band_eV": 0.59, "hole_mass_mₑ": 1.8, "hole_masses_by_direction_mₑ": {"at 18° from the normal to the bc plane": 1.3, "at 12° from [01−1]": 1.7, "at 24° from [011]": 3.7}, "hole_density_of_states_mass_mₑ": 2.3, "effective_density_of_valence_states_at_300_K_per_cm3": 9e+19, "distance_to_the_next_valence_band_eV": 1.11}, "structure": {"cell": {"a": 7.291, "b": 7.322, "c": 10.969, "alpha": 103.92, "beta": 100.26, "gamma": 111.17}, "sites": [["La", "1a", -0.0025, -0.0004, 0.0008], ["La", "1a", 0.2043, 0.4865, 0.2861], ["Al", "1a", 0.5685, 0.1927, 0.6247], ["Al", "1a", 0.5971, 0.4845, 0.8839], ["Al", "1a", 0.6184, 0.7698, 0.1554], ["Al", "1a", 0.9511, 0.463, 0.5143], ["B", "1a", 0.2031, 0.6028, 0.7785], ["B", "1a", 0.204, 0.2565, 0.4447], ["B", "1a", 0.2017, 0.0981, 0.2818], ["B", "1a", 0.2059, 0.7592, 0.9397], ["B", "1a", 0.2205, 0.1165, 0.5551], ["B", "1a", 0.2212, 0.3683, 0.8017], ["B", "1a", 0.2252, 0.6197, 0.0566], ["B", "1a", 0.2269, 0.8727, 0.3055], ["B", "1a", 0.2315, 0.3752, 0.9713], ["B", "1a", 0.2362, 0.8744, 0.4721], ["B", "1a", 0.351, 0.6105, 0.9334], ["B", "1a", 0.3566, 0.1131, 0.4313], ["B", "1a", 0.3704, 0.2845, 0.7143], ["B", "1a", 0.3772, 0.6862, 0.6901], ["B", "1a", 0.3856, 0.526, 0.5354], ["B", "1a", 0.3817, 0.0257, 0.0301], ["B", "1a", 0.3808, 0.1873, 0.1919], ["B", "1a", 0.3803, 0.799, 0.2184], ["B", "1a", 0.4017, 0.2889, 0.0564], ["B", "1a", 0.4059, 0.7898, 0.5568], ["B", "1a", 0.5214, 0.5278, 0.6842], ["B", "1a", 0.517, 0.0285, 0.1866], ["B", "1a", 0.5608, 0.1953, 0.9718], ["B", "1a", 0.5629, 0.9462, 0.725], ["B", "1a", 0.5646, 0.4494, 0.227], ["B", "1a", 0.5743, 0.7014, 0.4787], ["B", "1a", 0.5708, 0.1852, 0.814], ["B", "1a", 0.5826, 0.6985, 0.3202], ["B", "1a", 0.6108, 0.7837, 0.9632], ["B", "1a", 0.6294, 0.7778, 0.8023], ["B", "1a", 0.625, 0.286, 0.4648], ["B", "1a", 0.6292, 0.0297, 0.0546], ["B", "1a", 0.6433, 0.5326, 0.5578], ["B", "1a", 0.6305, 0.2779, 0.3068], ["B", "1a", 0.6741, 0.4461, 0.0949], ["B", "1a", 0.6865, 0.9506, 0.5956], ["B", "1a", 0.7911, 0.1854, 0.224], ["B", "1a", 0.8026, 0.6939, 0.7257], ["B", "1a", 0.821, 0.6779, 0.0676], ["B", "1a", 0.8133, 0.452, 0.2508], ["B", "1a", 0.8149, 0.2903, 0.0888], ["B", "1a", 0.8216, 0.9531, 0.7468], ["B", "1a", 0.8221, 0.1867, 0.5631], ["B", "1a", 0.8287, 0.7932, 0.5913], ["B", "1a", 0.8429, 0.3659, 0.8445], ["B", "1a", 0.8444, 0.8651, 0.3507], ["B", "1a", 0.9625, 0.1003, 0.3093], ["B", "1a", 0.9687, 0.6086, 0.8088], ["B", "1a", 0.9731, 0.106, 0.4777], ["B", "1a", 0.9757, 0.6048, 0.9753], ["B", "1a", 0.9748, 0.3633, 0.7234], ["B", "1a", 0.9765, 0.8585, 0.2279], ["B", "1a", 0.9944, 0.2211, 0.8357], ["B", "1a", 0.9948, 0.3805, 0.9985], ["B", "1a", 0.9934, 0.7207, 0.3408], ["B", "1a", 0.9985, 0.8759, 0.5016]], "relaxed_in": "r²SCAN", "starting_structure": "a guess, made by putting other elements into another crystal's structure, and relaxing or resizing it with learned potentials"}, "ground_state": {"method": "r²SCAN", "program": "dft", "energy_above_hull_meV_per_atom": 15, "magnetic_order": "none"}, "notes_on_the_results": {"notes": ["The gap of these bands, 0.10 eV, is well under HSE06's with spin–orbit coupling, 0.27, so their edges may be other states than the real ones, or have other shapes.", "The remaining notes are on the crystal's structure and ground state.", "The crystal's relaxation moved far from the starting structure.", "In r²SCAN, a gap as narrow as this crystal's is often half the real one, or less."], "on_the_method": {"known_error": "These bands' gap is far from HSE06's, which our tests don't cover, and a light band's mass can then be off by a factor of two or more."}}, "run_times": {"this_property": ["r²SCAN single point with band energies, 6 runs (62 atoms, 60 k-points): from 23 s (bands at 1 k-point) to 3.1 min (bands at 288 k-points) on 16 vCPUs (AMD EPYC), summing to 8.7 min.", "BoltzTraP2, band interpolation and Boltzmann transport (62 atoms, 2 bands, 561 irreducible k-points): 6 s on 4 vCPUs (Intel Xeon).", "Together these used 2.3 vCPU-hours."]}}